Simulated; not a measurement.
{"formula": "Sc3MgPd4", "space_group": "R-3m", "property": "Bader charges", "method": {"name": "r²SCAN, with Bader's analysis of the density", "program": "our DFT code", "known_error": "In our tests on over 100 crystals, our DFT code's and VASP's mean charges of an element differed by 0.01 e in the median, and by about 0.3 e at most, in perchlorates, where our DFT code's match a calculation with all the electrons."}, "notes": ["Sites are numbered by element in the order of the structure's list, and are given only where an element's atoms differ by 0.05 e or more.", "A Bader charge is not an oxidation state: in a salt it's usually smaller, and in an alloy it also counts how the atoms share the space.", "Our own script averages the atoms' charges, and gives any maximum of the density on a bond between two like atoms of a non-metal or metalloid to those atoms.", "Electrons between the atoms, as in an electride, count as an atom's unless the density has a maximum there."], "values": {"mean_charges_e": {"Sc": 1.61, "Mg": 1.56, "Pd": -1.59}, "charges_of_unlike_sites_e": {"Pd1": -1.67, "Pd2": -1.52}, "mean_basin_volumes_Å3": {"Sc": 10.7, "Mg": 6.0, "Pd": 25.3}}, "structure": {"cell": {"a": 4.619, "c": 22.581}, "sites": [["Sc", "3a", 0, 0, 0], ["Sc", "6c", 0, 0, 0.2466], ["Mg", "3b", 0, 0, 0.5], ["Pd", "6c", 0, 0, 0.1228], ["Pd", "6c", 0, 0, 0.373]], "relaxed_in": "r²SCAN", "starting_structure": "a guess, made by putting other elements into another crystal's structure, and relaxing or resizing it with learned potentials"}, "ground_state": {"method": "r²SCAN", "program": "our DFT code", "energy_above_hull_meV_per_atom": 0, "magnetic_order": "none"}, "run_times": {"this_property": ["Our DFT code, r²SCAN single point with Bader charges (8 atoms, 864 k-points): 19 s on 4 vCPUs (AMD EPYC)."]}}